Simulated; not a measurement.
{"property": "migration barrier, by several methods", "host": "InGaAs2", "host_structure": "ordered zinc-blende", "defect": "interstitial C", "charge": 0, "unpaired_electrons": 2, "definition": "The highest point of the lowest path that was found on which the guest can travel without end in at least one direction, counted from the defect's lowest form (a form is a relaxed local minimum), at a fixed charge and spin. As for diffusion in equilibrium, the path needn't pass through that form, though a guest that starts there has to get out of it first. The guest may take a host atom's site while that atom stays beside it (within 3.3 Å for the lowest form, unless the path has a lower one, and about 4.7 Å on the way, or 0.3 Å more in the larger cell). It leaves out the energy to form the defect, and any trapping at others. That path is r²SCAN's, for travel within the (0 0 1) plane. A rough first look in r²SCAN tried the charges +4, +2, 0 and −2, and set aside +4, for which it had no lowest form that held its carriers. This one was taken as the lowest of the rest over part of the gap. It needn't be the stable one at a given Fermi level.", "in_every_method": "The structures are r²SCAN's, in fixed supercells on the host's r²SCAN lattice, and the other methods' values are at those. A method shares the doubts of those that it builds on. There is no zero-point, thermal or spin–orbit term, and the two functionals have no added dispersion term. The number of unpaired electrons is held.", "check_against_measurements": "The measured barriers were of guests and vacancies, mostly in silicon, all under 2.1 eV, and none of a halogen. RPA+ and CCSD(T) came no nearer than r²SCAN. The search can miss a lower form or path, which no later method would mend, and a measured barrier can include trapping or be along a harder direction.", "methods": [{"method": "r²SCAN", "program": "dft", "how": "Plane-wave PAW DFT, on the host's r²SCAN lattice, with the supercell fixed and all atoms free. Forms were relaxed from many starts and joined by climbing-image elastic bands, in r²SCAN at 420 eV, in 64 sites with 2×2×2 k-points. The search then went on from its low forms and hops in 144 sites with one mean-value k-point. In all it took 247 relaxations and 170 bands in r²SCAN. r²SCAN's barrier is from single points on the deciding structures, at 520 eV with 2×2×2 k-points. Those runs were made earlier, and aren't among the times below.", "known_error": "It missed 20 measured barriers in covalent semiconductors by 0.11 eV on average (at worst 0.75 too low).", "doubts": ["Some of these results are doubtful; see the notes after them."], "barrier_eV": 0.67, "notes_on_the_results": {"doubts": ["The search reached its limit of time before it had tried every likely hop, so a lower path is likelier than usual.", "In r²SCAN, with 0 unpaired electrons, a form that isn't compact lies up to 0.2 eV below the one that the barrier counts from. So the defect may change its spin, and rearrange or break up, before it travels.", "In r²SCAN, at the highest saddle, a mostly filled level lies 0.22 eV above the host's conduction edge, so with that method's gap the defect may not hold this charge there.", "In HSE06 the form with 0 unpaired electrons is 0.08 eV lower, and its own barrier is 0.68 eV. That was in the earlier runs, in which HSE06 also relaxed the structures."]}}, {"method": "HSE06", "program": "dft", "how": "r²SCAN's value, plus the change from r²SCAN to HSE06 in self-consistent single points, in 64 sites at 520 eV with 2×2×2 k-points.", "known_error": "It missed 20 measured barriers in covalent semiconductors by 0.14 eV on average (at worst 0.76 too low).", "barrier_eV": 0.69}, {"method": "RPA+ on r²SCAN's orbitals", "program": "dft", "how": "r²SCAN's value, plus the change from r²SCAN to exact exchange with random-phase correlation and a local short-range correction, evaluated once on r²SCAN's orbitals. That is for the whole cell of 64 sites at 500 eV, without the cores' correlation, at the one k-point (½, ½, 0).", "known_error": "It missed 19 measured barriers in covalent semiconductors by 0.11 eV on average (at worst 0.78 too low). Another k-point moved its change by up to 0.24 eV in a test with a small gap, and by 0.03 or less in four others.", "barrier_eV": 0.73, "each_run_with_its_scf": ["51.5 minutes on 32 vCPUs, with 36 GiB", "51.2 minutes on 32 vCPUs, with 36 GiB"]}, {"method": "RPA+ on HSE06's orbitals", "program": "dft", "how": "HSE06's value, plus the change from HSE06 to exact exchange with random-phase correlation and a local short-range correction, evaluated once on HSE06's orbitals. That is for the whole cell of 64 sites at 500 eV, without the cores' correlation, at the one k-point (½, ½, 0).", "known_error": "It missed 20 measured barriers in covalent semiconductors by 0.11 eV on average (at worst 0.77 too low). Other k-points moved its change by up to 0.05 eV in five hops in Si and Ge.", "doubts": ["Some of these results are doubtful; see the notes after them."], "barrier_eV": 0.71, "each_run_with_its_scf": ["68.0 minutes on 60 vCPUs, with 65 GiB", "88.6 minutes on 60 vCPUs, with 65 GiB"], "notes_on_the_results": {"doubts": ["The program warned of gap_may_close, as given below."]}}, {"method": "CCSD(T) embedded in RPA+", "program": "dft", "how": "The value in RPA+ on HSE06's orbitals, plus the change when coupled cluster with singles, doubles and perturbative triples replaces it for a region around the defect, in the same cell and at the same k-point. It keeps about 8 to 11 virtual natural orbitals for each occupied one, with an MP2 correction for more. The rest of the crystal stays in RPA+.", "known_error": "It missed 20 measured barriers in covalent semiconductors by 0.11 eV on average (at worst 0.73 too low). A larger region or more virtual orbitals moved it by up to 0.03 eV in five simple closed-shell hops.", "why_null": "It wasn't run, since a region of whole shells, with all the nearest neighbours of the atoms that change, would have over about 33 occupied orbitals, the limit that was set for these machines' memory.", "barrier_eV": null}], "warnings_in_those_runs": {"gap_may_close": "In an SCF for embedding: The band gap may be spurious or overestimated because this calculation uses exact exchange with too few k-points."}, "structures": {"about": "r²SCAN's places in the smaller cell, in Å, of the atoms near the change, at the minimum and then at the saddle, where like atoms are paired by nearness. The saddle needn't lie beside the minimum, so the arrows needn't show a single hop, and an atom's periodic image may be nearer to the guest than the place that is shown.", "unit_cell_ang": [[4.153, 0.0, 0.0], [0.0, 4.153, 0.0], [0.0, 0.0, 5.924]], "supercell_ang": [[0.0, 0.0, 11.847], [8.305, 8.305, 5.924], [-8.305, 8.305, -5.924]], "atoms": ["C 0.00 0.00 0.00 → 0.00 -0.20 -1.04", "Ga 0.38 -1.39 -1.31 → 0.96 -1.77 -1.47", "As 0.90 1.59 0.20 → 0.39 1.23 0.11", "In -1.56 0.57 1.48 → -1.66 0.91 1.69", "As -1.56 -1.30 -2.83 → -1.40 -1.13 -2.60", "As 0.55 -3.46 -0.03 → 0.63 -3.61 0.01", "As 2.53 -1.23 -2.68 → 2.84 -1.39 -2.91", "Ga 0.59 3.23 -1.56 → 0.52 3.11 -1.44", "In 2.90 0.89 1.73 → 2.60 0.84 1.53"]}, "run_times": ["r²SCAN single point, in the DFT code, 2 runs (65 atoms): 92 to 94 s each on 16 vCPUs (AMD EPYC).", "HSE06 single point, in the DFT code, 2 runs (65 atoms): 411 to 606 s each on 16 vCPUs (AMD EPYC).", "RPA+ single point on r²SCAN's orbitals, in the DFT code, 2 runs (65 atoms): 3,074 to 3,094 s each on 32 vCPUs (AMD EPYC).", "RPA+ single point on HSE06's orbitals, in the DFT code, 2 runs (65 atoms): 4,080 to 5,316 s each on 60 vCPUs (Intel Xeon)."]}